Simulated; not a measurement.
{"formula": "LiZn4P3", "space_group": "R-3m", "property": "band gap", "method": {"name": "HSE06, without phonons or spin–orbit coupling, but for the values that name the coupling", "program": "dft", "known_error": "In our tests on 150 semiconductors to which it gave 1 to 4 eV, HSE06 missed the measured gap by 0.3 eV on average, and was up to about 1 eV too narrow in ionic ones."}, "notes": ["Coordinates of k are in the reciprocal axes of the conventional cell."], "values": {"band_gap_eV": 1.14, "gap_type": "indirect", "valence_top_at": "Γ", "conduction_bottom_at": "zone-boundary point k = (0.5, 0, 0.5)", "least_direct_gap_eV": 1.82, "least_direct_gap_at": "Γ", "band_gap_with_spin_orbit_eV": 1.13}, "structure": {"cell": {"a": 3.974, "c": 30.449}, "sites": [["Li", "3a", 0, 0, 0], ["Zn", "6c", 0, 0, 0.2004], ["Zn", "6c", 0, 0, 0.3987], ["P", "3b", 0, 0, 0.5], ["P", "6c", 0, 0, 0.2782]], "relaxed_in": "r²SCAN", "starting_structure": "a guess, made by putting other elements into another crystal's structure, and relaxing or resizing it with learned potentials"}, "ground_state": {"method": "r²SCAN", "program": "dft", "energy_above_hull_meV_per_atom": 31, "band_gap_eV": 0.67, "magnetic_order": "none"}, "notes_on_the_results": {"notes": ["The gap with spin–orbit coupling is HSE06's, less the 0.01 eV that the coupling takes from the gap in r²SCAN on this structure."]}, "run_times": {"this_property": ["HSE06 single point with band energies (8 atoms, 121 k-points, bands at 4 k-points): 22 s on 16 vCPUs (Intel Xeon).", "r²SCAN+SOC single point with band energies (8 atoms, 121 k-points, with a search for the band edges over many further k-points): 9 s on 16 vCPUs (Intel Xeon).", "Together these used 8.3 vCPU-minutes.", "Of these, the runs added for a study of the band edges with spin–orbit coupling (methods run: r²SCAN+SOC) used 2.4 vCPU-minutes.", "A calculation may also rest on runs that weren't added for it."]}}